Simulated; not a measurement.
{"material": "Pmmn TaNi₃(010) on P6₃mc CdS(10-10)", "family": "metals on semiconductors and insulators", "design": {"substrate": "CdS", "film": "TaNi3", "fit": 1}, "method": "One abrupt interface between two stoichiometric slabs in vacuum, at 0 K, with the film strained to the substrate. Indices are on the axes of each space group's standard setting. Each crystal was relaxed beforehand in r²SCAN+rVV10 in VASP. The learned potential PET-MAD ranked its faces and endings, and with D3 chose the arrangement, and but for magnetic metals and some other magnets set the film's thinning and inner displacements and each slab's far face, which DFT holds as they are. r²SCAN+rVV10 in our DFT code (PAW, 480 eV, dipole correction) relaxed up to 6 Å on each side of the interface, and the same atoms of each slab alone, for up to three pairs of endings. The values are those of the pair with the highest work of separation less the cost of its two cuts, which is the potential's less what the bare slabs gain in DFT. Band edges are those of the unstrained bulk crystals in HSE06, plus any spin–orbit shift from r²SCAN in VASP, lined up by the atoms' potentials in each slab's middle, and followed to the interface along any field there.", "check_against_measurements": {"summary": "The barriers were compared with published measurements on 249 pairs, whatever face was measured and with a pair's two barriers related by its measured gap, and were 0.45 eV off for electrons and 0.53 for holes (root mean square), with the largest misses on wide gaps. Their differences between two substrates under one metal beat predicting none, though for electrons only narrowly without the gaps of over 5 eV, but those between two metals on one substrate didn't: they were 0.44 eV off against 0.38, though 70% of those measured at 0.2 eV or more had the right sign. The works were compared with those of 62 pairs, mostly from liquid drops on ceramics or glass and then raised by 28% (the median by which the solid metals' calculated surface energies exceed their liquids' measured surface tensions), and were 0.76 J/m² too high on average, most of all on nitrides, SiC and diamond, and their differences were worse than predicting none (1.04 against 0.54 J/m²). The dipole is unchecked. Where two metals' barriers were calculated to differ by 0.65 eV or more, the measured difference was typically a third of that, so a ranking of metals is the calculation's, and may not hold in real contacts. The 25 electron barriers that were calculated at 0.6 eV or less, with 1.5 eV or more for holes, were 0.5 eV too low on average. About a fifth of the library was added after this comparison: most of its magnets, ordered alloys and semimetals, every crystal of over 24 atoms, and those with Pr, Nd or a noble gas. Eleven electron barriers with those metals, seven of them Cr's, were then 0.77 eV off, or 0.43 without Cr on BN, which was 2.2 eV too low. Three more were stopped unfinished.", "properties": {"electron barrier": {"bar": "missed, with an error in a change of substrate of 0.63 eV, against a bar of 0.40 and 1.31 for predicting no change", "least_change_taken_as_resolved": "0.65 eV"}, "hole barrier": {"bar": "missed, with an error in a change of substrate of 0.80 eV, against a bar of 0.40 and 1.71 for predicting no change", "least_change_taken_as_resolved": "0.8 eV"}}, "failed": {"a barrier's change between two metals on one substrate": "an error of 0.44 eV, against a bar of 0.40 and 0.38 for predicting no change", "work of separation": "an error in a change of 1.04 J/m², against a bar of 0.45 and 0.54 for predicting no change"}}, "known_limit": "Against measurements of liquid metals on crystals with a gap, this method's works of separation did worse than predicting no change. They are those of ideal, clean faces, and can be many times the measured ones, above all on diamond, SiC and nitrides.", "warnings": ["Nothing tests how far the two crystals would react in time, or whether this interface could be grown. Other faces, endings or oxygen contents can give very different values."], "caution": "Some of these results are doubtful; see the notes after them.", "substrate": {"formula": "CdS", "space_group": "P6_3mc", "lattice_lengths_A": [4.149, 4.149, 6.761], "face": "(10-10)", "cells_in_the_ending": 1, "outer_planes_before_relaxing": "CdS, CdS at 1.2 Å", "on_the_relaxed_bare_face": "each element's outermost atom lies at a depth of 0.0 Å for S and 0.8 Å for Cd", "hse06_gap_eV": 2.19, "r2scan_rvv10_gap_without_spin_orbit_coupling_eV": 1.59, "spin_orbit_coupling_included": true, "bare_ionisation_energy_eV": 6.74, "bare_electron_affinity_eV": 4.54}, "film": {"formula": "TaNi3", "space_group": "Pmmn", "lattice_lengths_A": [4.198, 5.043, 4.493], "face": "(010)", "cells_in_the_ending": 1, "outer_planes_before_relaxing": "Ni₂, TaNi at 1.3 Å, Ni₂ at 2.5 Å", "on_the_relaxed_bare_face": "each element's outermost atom lies at a depth of 0.0 Å for Ni and 1.2 Å for Ta", "note": "The lattice lengths are the unstrained crystal's, and the bare levels the strained film's.", "bare_work_function_eV": 4.79}, "fit": "3 cells of TaNi₃(010) on 2 of CdS(10-10), with [100] along [1-210], in 56.1 Å² and 108 atoms; the film is strained by +0.3% and −1.2% in the plane and +0.5% along its normal", "values": {"electron_barrier_eV": 0.19, "hole_barrier_eV": 2.01, "work_of_separation_J_per_m2": 2.06, "shortest_distance_across_A": 2.18, "interface_dipole_eV": 0.06}, "standard_errors": {"electron_barrier_eV": 0.2, "hole_barrier_eV": 0.2, "interface_dipole_eV": 0.2}, "definitions": {"electron_barrier_eV": "The substrate's conduction edge less the Fermi level.", "hole_barrier_eV": "The Fermi level less the substrate's valence edge.", "work_of_separation_J_per_m2": "The energy to part the interface into two relaxed slabs, with the film still strained.", "shortest_distance_across_A": "The shortest distance between an atom of the substrate and one of the film.", "interface_dipole_eV": "How far joining raises the film's levels against the substrate's, from where a common vacuum level puts them.", "standard_errors": "Rough allowances for tied endings, a field in a slab, charge in r²SCAN's bands or a semimetal's gap on the k-mesh. They aren't statistical, and leave out the method's own error."}, "search": ["the learned potential PET-MAD, with D3's dispersion, relaxed 48 placings of 3 pairs of endings, and has a work of separation of 2.15 J/m² for this one", "CdS ends, before relaxing and in one cell of its face, in CdS, CdS at 1.2 Å", "TaNi₃ ends, before relaxing and in one cell of its face, in Ni₂, TaNi at 1.3 Å, Ni₂ at 2.5 Å"], "other_endings": ["in the same DFT with TaNi₃ ending in TaNi, Ni₂ at 1.3 Å, TaNi at 2.5 Å, which ranks 0.16 J/m² behind: electron barrier 0.01 eV, hole barrier 2.18 eV, dipole −0.68 eV and work of separation 1.90 J/m², with a bare work function of 3.87 eV for TaNi₃ and Ni–S nearest across (its joined cell's furthest atom, of Cd, moved 1.23 Å; less sure, for charge in r²SCAN's own bands and a rearranged joined cell)", "in the same DFT with TaNi₃ ending in Ni, TaNi at 1.3 Å, Ni₂ at 2.5 Å (the cut goes through a plane of Ni₂, and leaves it partly filled, with Ni), which ranks 0.23 J/m² behind: electron barrier −0.11 eV, hole barrier 2.30 eV, dipole +0.02 eV and work of separation 2.08 J/m², with a bare work function of 4.46 eV for TaNi₃ and Ni–S nearest across (its joined cell's furthest atom, of Cd, moved 1.20 Å; less sure, for charge in r²SCAN's own bands and a negative barrier)"], "bonding": "shortest distance across 2.18 Å (Ni–S, the film's atom first); contacts within 1.17 times their covalent radii and 0.7 Å of both atoms' shortest: Ni–S 7.1 per nm² at 2.18–2.29 Å, Ta–S 1.8 per nm² at 2.59 Å, Ni–Cd 16.0 per nm² at 2.60–2.80 Å, Ta–Cd 1.8 per nm² at 2.92 Å", "structure": {"cell_A": [[4.149, 0.0, 0.0], [0.0, 13.522, 0.0], [0.0, 0.0, 46.08]], "symbols": "Cd S Cd S Cd S Cd S Cd S Cd S Cd S Cd S Cd S Cd S Cd S Cd S Cd S Cd S Cd S Cd S Cd S Cd S Cd S Cd S Cd S Cd S Cd S Cd S Ta Ni Ni Ni Ta Ni Ni Ni Ta Ni Ni Ni Ta Ni Ni Ni Ta Ni Ni Ni Ta Ni Ni Ni Ta Ni Ni Ni Ta Ni Ni Ni Ta Ni Ni Ni Ta Ni Ni Ni Ta Ni Ni Ni Ta Ni Ni Ni Ta Ni Ni Ni Ta Ni Ni Ni Ta Ni Ni Ni", "substrate_atoms": 48, "positions_from_the_learned_potential_A": [[2.08, 13.07, 7.71], [2.07, 4.02, 6.96], [0.0, 3.36, 8.2], [0.0, 0.77, 8.35], [0.0, 13.47, 10.76], [0.0, 4.18, 10.66], [2.07, 3.38, 11.89], [2.07, 0.84, 11.89], [2.07, 0.0, 14.28], [2.07, 4.22, 14.28], [0.0, 3.38, 15.48], [0.0, 0.84, 15.48], [4.15, 0.0, 17.88], [4.15, 4.22, 17.88], [2.07, 3.38, 19.08], [2.07, 0.84, 19.08], [2.07, 0.0, 21.47], [2.07, 4.22, 21.47], [0.01, 3.41, 22.66], [0.01, 0.86, 22.66], [0.44, 13.34, 24.89], [3.5, 4.27, 25.0], [1.38, 3.4, 26.23], [2.44, 0.81, 26.08], [2.08, 6.3, 7.71], [2.07, 10.78, 6.96], [0.0, 10.13, 8.2], [0.0, 7.54, 8.35], [0.0, 6.71, 10.76], [0.0, 10.94, 10.66], [2.07, 10.14, 11.89], [2.07, 7.6, 11.89], [2.07, 6.76, 14.28], [2.07, 10.98, 14.28], [0.0, 10.14, 15.48], [0.0, 7.6, 15.48], [4.15, 6.76, 17.88], [4.15, 10.98, 17.88], [2.07, 10.14, 19.08], [2.07, 7.6, 19.08], [2.07, 6.76, 21.47], [2.07, 10.98, 21.47], [4.13, 10.1, 22.61], [4.12, 7.57, 22.76], [3.8, 6.8, 25.13], [0.82, 10.84, 24.91], [2.98, 10.96, 26.4], [1.72, 7.41, 26.59], [1.14, 12.31, 39.01], [3.21, 1.88, 39.12], [1.14, 1.1, 37.93], [3.21, 13.22, 37.92], [3.21, 1.97, 36.66], [1.14, 12.48, 36.63], [3.22, 13.21, 35.37], [1.14, 1.11, 35.35], [1.14, 12.35, 34.1], [3.22, 1.83, 34.1], [1.15, 1.11, 32.84], [3.21, 13.21, 32.83], [3.22, 1.96, 31.54], [1.13, 12.49, 31.57], [3.2, 13.19, 30.32], [1.14, 1.1, 30.3], [1.1, 12.34, 29.05], [3.25, 1.84, 29.02], [1.15, 1.14, 27.84], [3.15, 13.22, 27.86], [1.14, 7.81, 39.01], [3.21, 10.89, 39.12], [1.14, 10.11, 37.93], [3.21, 8.72, 37.92], [3.21, 10.98, 36.66], [1.14, 7.98, 36.63], [3.22, 8.7, 35.37], [1.14, 10.12, 35.35], [1.14, 7.84, 34.1], [3.22, 10.85, 34.1], [1.14, 10.13, 32.85], [3.21, 8.7, 32.84], [3.2, 10.99, 31.56], [1.14, 7.99, 31.59], [3.2, 8.71, 30.33], [1.12, 10.13, 30.32], [1.12, 7.85, 29.08], [3.16, 10.85, 29.02], [1.02, 10.08, 27.86], [3.12, 8.64, 27.81], [1.14, 3.3, 39.01], [3.21, 6.38, 39.12], [1.14, 5.61, 37.93], [3.21, 4.21, 37.92], [3.21, 6.48, 36.66], [1.14, 3.47, 36.63], [3.22, 4.19, 35.37], [1.14, 5.61, 35.35], [1.14, 3.33, 34.1], [3.22, 6.34, 34.1], [1.14, 5.62, 32.86], [3.22, 4.19, 32.83], [3.22, 6.49, 31.56], [1.15, 3.48, 31.6], [3.24, 4.2, 30.34], [1.16, 5.63, 30.33], [1.19, 3.35, 29.13], [3.25, 6.34, 29.04], [1.22, 5.64, 27.88], [3.34, 4.18, 27.84]], "relaxed_positions_A": [[2.08, 13.07, 7.71], [2.07, 4.02, 6.96], [0.0, 3.36, 8.2], [0.0, 0.77, 8.35], [0.0, 13.47, 10.76], [0.0, 4.18, 10.66], [2.07, 3.38, 11.89], [2.07, 0.84, 11.89], [2.07, 0.0, 14.28], [2.07, 4.22, 14.28], [0.0, 3.38, 15.48], [0.0, 0.84, 15.48], [4.15, 0.0, 17.88], [4.15, 4.22, 17.88], [2.07, 3.38, 19.08], [2.07, 0.84, 19.08], [2.07, 0.0, 21.47], [2.07, 4.22, 21.47], [0.01, 3.4, 22.68], [0.01, 0.85, 22.65], [0.35, 13.33, 24.94], [3.52, 4.29, 24.98], [1.4, 3.42, 26.25], [2.35, 0.83, 26.07], [2.08, 6.3, 7.71], [2.07, 10.78, 6.96], [0.0, 10.13, 8.2], [0.0, 7.54, 8.35], [0.0, 6.71, 10.76], [0.0, 10.94, 10.66], [2.07, 10.14, 11.89], [2.07, 7.6, 11.89], [2.07, 6.76, 14.28], [2.07, 10.98, 14.28], [0.0, 10.14, 15.48], [0.0, 7.6, 15.48], [4.15, 6.76, 17.88], [4.15, 10.98, 17.88], [2.07, 10.14, 19.08], [2.07, 7.6, 19.08], [2.07, 6.76, 21.47], [2.07, 10.98, 21.47], [4.13, 10.09, 22.62], [4.12, 7.56, 22.74], [3.74, 6.83, 25.17], [0.84, 10.85, 24.88], [3.01, 10.93, 26.43], [1.66, 7.47, 26.61], [1.16, 12.32, 39.05], [3.24, 1.89, 39.16], [1.16, 1.11, 37.97], [3.24, 13.23, 37.95], [3.23, 1.98, 36.69], [1.16, 12.49, 36.67], [3.24, 13.22, 35.41], [1.16, 1.12, 35.39], [1.16, 12.36, 34.14], [3.24, 1.84, 34.14], [1.17, 1.12, 32.87], [3.24, 13.21, 32.85], [3.24, 1.97, 31.57], [1.15, 12.5, 31.58], [3.21, 13.2, 30.34], [1.16, 1.1, 30.33], [1.1, 12.35, 29.06], [3.26, 1.84, 29.04], [1.15, 1.16, 27.86], [3.14, 13.22, 27.82], [1.16, 7.81, 39.05], [3.24, 10.9, 39.16], [1.16, 10.12, 37.97], [3.24, 8.73, 37.95], [3.23, 10.99, 36.69], [1.16, 7.99, 36.67], [3.24, 8.71, 35.41], [1.16, 10.13, 35.39], [1.16, 7.85, 34.14], [3.24, 10.85, 34.14], [1.15, 10.14, 32.87], [3.24, 8.72, 32.87], [3.21, 11.0, 31.58], [1.17, 8.01, 31.62], [3.23, 8.72, 30.35], [1.13, 10.15, 30.34], [1.15, 7.83, 29.13], [3.18, 10.85, 29.02], [1.05, 10.03, 27.88], [3.17, 8.6, 27.82], [1.16, 3.31, 39.05], [3.24, 6.39, 39.16], [1.16, 5.61, 37.97], [3.24, 4.22, 37.95], [3.23, 6.49, 36.69], [1.16, 3.48, 36.67], [3.24, 4.2, 35.41], [1.16, 5.62, 35.39], [1.16, 3.34, 34.14], [3.24, 6.35, 34.14], [1.17, 5.63, 32.88], [3.24, 4.2, 32.86], [3.25, 6.51, 31.59], [1.17, 3.47, 31.64], [3.26, 4.21, 30.37], [1.18, 5.63, 30.39], [1.2, 3.35, 29.17], [3.29, 6.32, 29.07], [1.28, 5.63, 27.92], [3.39, 4.2, 27.85]], "largest_force_eV_per_A": 0.031}, "notes_on_the_results": {"warnings": ["The Fermi level has reached r²SCAN's own conduction band, whose carriers hold it back, so the barriers are less sure. The edges are read just behind the relaxed atoms.", "The joined cell has rearranged, moving an atom of Cd in CdS by 1.2 Å, and another search could end elsewhere."]}, "run_times": ["structure search with the learned potential PET-MAD and D3 (108 atoms): 197 s on 16 vCPUs (AMD EPYC).", "r²SCAN+rVV10 potentials and edges of a bulk crystal in our DFT code (4 atoms): 5 s on 16 vCPUs (Intel Xeon).", "HSE06 band edges of a bulk crystal in our DFT code (4 atoms): 23 s on 16 vCPUs (Intel Xeon).", "r²SCAN+rVV10 relaxation of a slab in our DFT code, 7 runs (48 to 108 atoms): 30 to 414 s each on 16 vCPUs (AMD EPYC, Intel Xeon).", "r²SCAN+rVV10 single point of a slab in our DFT code, 3 runs (108 atoms): 291 to 725 s each on 60 vCPUs (AMD EPYC, Intel Xeon).", "r²SCAN+rVV10 single point of a slab in our DFT code, 4 runs (48 to 60 atoms): 70 to 170 s each on 16 vCPUs (AMD EPYC)."]}